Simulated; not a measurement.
{"formula": "Cs2RuTe3O12", "space_group": "R-3m", "property": "altermagnetism and spin splitting", "method": {"name": "r²SCAN", "program": "dft", "known_error": "Its classing of a given order agreed with a second analysis for all 137 antiferromagnets in our tests, so it is as sure as the calculated order and structure."}, "notes": ["In the calculated order, spins are opposed in all of the Ru–Ru pairs at 7.15 Å and in none at 7.27 Å. The real crystal's pattern can be another.", "The values leave out spin–orbit coupling.", "The remaining notes are on the crystal's structure and ground state.", "The magnetic orders were compared without spin–orbit coupling, which is strong on Ru, and can change which is lowest.", "r²SCAN can choose the wrong magnetic order, or give one to a crystal that really has none."], "caution": "The crystal's structure or ground state is in some doubt; see the notes after the results.", "structure": {"cell": {"a": 7.27, "c": 17.356}, "sites": [["Cs", "6c", 0, 0, 0.3743], ["Ru", "3a", 0, 0, 0], ["Te", "9d", 0.5, 0, 0.5], ["O", "18h", 0.1296, 0.8704, 0.1897], ["O", "18h", 0.1333, 0.8667, 0.9399]], "relaxed_in": "r²SCAN", "starting_structure": "a guess, made by putting other elements into another crystal's structure, and relaxing or resizing it with learned potentials"}, "values": {"is_altermagnet": false, "largest_spin_moment_within_a_sphere_μB": 1.14}, "ground_state": {"method": "r²SCAN", "program": "dft", "energy_above_hull_meV_per_atom": 0, "magnetic_order": "antiferromagnetic"}, "notes_on_the_results": {"notes": ["It isn't an altermagnet, since a translation takes one spin's atoms to the other's, which makes the two spins' bands the same at every k-point. None of the orders that were searched is one.", "The remaining notes are on the crystal's structure and ground state.", "Without a U, the gap in r²SCAN of a compound with moments on an open d shell can be several times too narrow."]}}